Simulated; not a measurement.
{"subject": "Diffusion of Mo along the coincidence interface of Rh(111) with N-terminated TiN(111)", "series": ["Solutes and the host's own atoms diffusing along the coincidence interface of Rh(111) with N-terminated TiN(111), in which the moving element changes", "Diffusion of Mo along interfaces of Rh (fcc), in which the liner or cap changes"], "method": "Plane-wave PAW r²SCAN, at a cutoff of 510 eV, with no spin–orbit coupling, zero-point energy, tunnelling or entropy. The periodic cell has 187 sites and one defect, 10.7 Å from its images. Its size is fixed, as are the atoms at its second interface, 12.7 Å away through the Rh and 9.0 Å on the other side. The perfect crystal's cell has 108 sites, and meshes that are about as dense. A learned potential proposed the defect's forms and the hops between them, some of several atoms at once, from 4.5 Å into the Rh, where heights are negative, to 1.0 Å beyond the interface. The guest wasn't tried on the sites of the TiN or inside that, where it may lie lower. An optimiser of ours then relaxed on r²SCAN's forces the forms that might be lowest, and the forms and saddles of the lowest routes, aiming at 0.03 eV/Å, on 4 k-points and with a Gaussian smearing of 0.25 eV. Those runs had no spin. It passed by those of the host's hops that the potential, corrected by the case's DFT results, put about 0.3 eV or more under their route's top. Hops in which atoms pass from site to site in a ring round the cell were left out. Each relaxed hop was traced from end to end, in steps that move no atom by more than about 1 Å, so a short one may have no points but its ends and its top. No frequencies were calculated. Each energy is a single point on 25 k-points, with a search for lower electronic states, extrapolated from a smearing of 0.15 eV. There the program solves a few k-points and interpolates to the rest, and the search's trials take a coarser mesh. The other methods are such single points on r²SCAN's deciding structures, on 25 k-points, scaled to their own volume of Rh: PBEsol (480 eV, lengths × 0.9943) and RPBE (480 eV, lengths × 1.0142). Lengths, charges and moments are r²SCAN's. A route is a chain of hops that carries Mo on without end, at least partly along the named direction, and its migration barrier is its highest point over that defect's lowest form. A guest and its vacancy or extra atom travel together, within about half the cell's width, so routes on which they part are left out. Each activation energy counts from the lowest state in its own cell, so where the interface binds the mover it can have a higher one than the crystal and still carry more. An activation energy adds the cost of forming that defect from the lowest state of Mo in the same cell, with the host's atoms taken from or given to the perfect crystal.", "known_errors": "In random cases without a gap, a second search, twice as hard and on another potential, changed the easiest direction's value by 0.03 eV on average (2% of the mean value), and by over 0.1 eV in 4 of 32, and the other direction's by 0.02 eV on average (1% of the mean value), and by over 0.1 eV in 3 of 32. In tests, mostly of metals' grain boundaries, a new search in a cell of about twice the area changed the easiest direction's value by 0.15 eV on average (8% of the mean value), and by over 0.1 eV in 7 of 12, and the other direction's by 0.13 eV on average (6% of the mean value), and by over 0.1 eV in 3 of 11. One ordered boundary or interface at 0 K isn't a real one, which is more disordered and has many routes.", "lab_check": "This sort missed its lab check, of activation energies along wires' interfaces. Differences between liners or caps were off by 0.39 eV, or 128% of their measured size. Real liners and caps are often amorphous, and ours are crystals.", "clean_interface": {"method": "r²SCAN", "surface_cells_of_wire_and_partner": [16, 13], "angle_between_their_shortest_lattice_vectors_deg": 13.9, "wire_strain_percent": 0, "partner_principal_strains_percent": [-0.4, -0.4], "wire_thickness_A": 12.7, "partner_thickness_A": 8.9, "wire_atoms_in_a_full_layer": 16, "wire_atoms_added_at_the_interface": 0, "wires_outer_layers": [{"atoms": 16, "spacing_from_the_partners_first_layer_A": 1.83}], "pairs_across_the_interface": {"Rh-N": {"shortest_A": 1.98, "within_2.56_A": {"pairs_per_nm2": 19.0, "mean_A": 2.12}}, "Rh-Ti": {"shortest_A": 2.86, "within_3.62_A": {"pairs_per_nm2": 33.0, "mean_A": 3.22}}}, "work_of_separation_J_m2": 2.13, "work_of_parting_one_layer_within_the_wire_J_m2": 4.41, "found_by": "learned potentials' searches over translations and the number of the wire's atoms, with the lowest forms relaxed in r²SCAN. The orientation and termination were chosen, and the interface was kept sharp."}, "in_the_perfect_crystal": [{"defect": "Mo on a site", "searched": {"PET-MAD": {"starts": 5, "forms": 1}, "r²SCAN": {"forms": 1}}, "forms": [{"form": "A", "Mo": {"neighbours_A": {"Rh": [2.67, 2.67, 2.67, 2.67, 2.67, 2.67, 2.67, 2.67, 2.67, 2.67, 2.67, 2.67]}, "next_atom_beyond_those_A": 3.8, "Voronoi_volume_A3": 13.5, "from_the_nearest_Rh_site_A": 0.0, "Bader_charge_e": 1.08}, "over_the_lowest_form_eV": {"r²SCAN": 0.0}}], "lowest_form_over_the_lowest_state_of_Mo_here_eV": {"r²SCAN": 0.0, "PBEsol": 0.0, "RPBE": 0.0}}, {"defect": "Mo in place of Rh, with one Rh vacancy", "searched": {"PET-MAD": {"starts": 20, "forms": 6, "paths": 12}, "r²SCAN": {"forms": 3, "paths": 2}}, "forms": [{"form": "A", "Mo": {"neighbours_A": {"Rh": [2.65, 2.65, 2.65, 2.65, 2.67, 2.67, 2.68, 2.69, 2.69, 2.69, 2.69, 2.72]}, "next_atom_beyond_those_A": 3.77, "Voronoi_volume_A3": 13.5, "from_the_nearest_Rh_site_A": 0.04, "Bader_charge_e": 1.09}, "emptiest_Rh_site_before_it_was_emptied": {"neighbours_A": {"Rh": [2.69, 2.69, 2.69, 2.69, 2.69, 2.69, 2.69, 2.69, 2.69, 2.69, 2.69, 2.69]}, "next_atom_beyond_those_A": 3.8, "Voronoi_volume_A3": 13.7}, "nearest_atom_to_that_site_now_A": 2.64, "Mo_to_that_A": 5.33, "over_the_lowest_form_eV": {"r²SCAN": 0.0}}, {"form": "B", "Mo": {"neighbours_A": {"Rh": [2.67, 2.67, 2.67, 2.67, 2.67, 2.67, 2.67, 2.67, 2.67, 2.67, 2.67, 2.68]}, "next_atom_beyond_those_A": 3.8, "Voronoi_volume_A3": 13.5, "from_the_nearest_Rh_site_A": 0.0, "Bader_charge_e": 1.09}, "emptiest_Rh_site_before_it_was_emptied": {"neighbours_A": {"Rh": [2.69, 2.69, 2.69, 2.69, 2.69, 2.69, 2.69, 2.69, 2.69, 2.69, 2.69, 2.69]}, "next_atom_beyond_those_A": 3.8, "Voronoi_volume_A3": 13.7}, "nearest_atom_to_that_site_now_A": 2.63, "Mo_to_that_A": 7.11, "over_the_lowest_form_eV": {"r²SCAN": 0.04}}, {"form": "C", "Mo": {"neighbours_A": {"Rh": [2.62, 2.62, 2.62, 2.62, 2.67, 2.67, 2.68, 2.7, 2.7, 2.7, 2.7]}, "next_atom_beyond_those_A": 3.74, "Voronoi_volume_A3": 14.3, "from_the_nearest_Rh_site_A": 0.05, "Bader_charge_e": 1.08}, "emptiest_Rh_site_before_it_was_emptied": {"neighbours_A": {"Rh": [2.69, 2.69, 2.69, 2.69, 2.69, 2.69, 2.69, 2.69, 2.69, 2.69, 2.69, 2.69]}, "next_atom_beyond_those_A": 3.8, "Voronoi_volume_A3": 13.7}, "nearest_atom_to_that_site_now_A": 2.63, "Mo_to_that_A": 2.64, "over_the_lowest_form_eV": {"r²SCAN": 0.15}}], "lowest_form_over_the_lowest_state_of_Mo_here_eV": {"r²SCAN": 1.73, "PBEsol": 1.97, "RPBE": 1.63}, "main_hops": [{"hop": 1, "between_forms": ["C", "C"], "atoms_that_move_A": [["Mo", 2.59]], "Mo_at_the_top": {"neighbours_A": {"Rh": [2.42, 2.42, 2.42, 2.43, 2.91, 2.91, 2.93, 2.93]}, "next_atom_beyond_those_A": 3.53, "Voronoi_volume_A3": 16.9, "Bader_charge_e": 1.09}, "top_over_its_two_ends_eV": {"r²SCAN": [2.05, 2.05]}, "top_over_the_lowest_form_eV": {"r²SCAN": 2.2}}], "lowest_route_in_any_direction": {"hops_in_a_repeat": 4, "repeat_A": 2.69, "highest_hop": 1, "migration_barrier_eV": {"r²SCAN": 2.2, "PBEsol": 2.26, "RPBE": 2.06}}}, {"defect": "Mo as an interstitial, or on a site beside an interstitial Rh atom", "not_calculated": "The learned potential put this defect's forms, and any routes that it found, over 1 eV above another's."}], "at_the_interface": [{"defect": "Mo on a site", "searched": {"PET-MAD": {"starts": 28, "forms": 12}, "r²SCAN": {"forms": 1}}, "forms": [{"form": "A", "Mo": {"height_A": -0.53, "neighbours_A": {"N": [2.07, 2.2, 2.23]}, "next_atom_beyond_those_A": 2.6, "Voronoi_volume_A3": 12.2, "from_the_nearest_Rh_site_A": 0.51, "Bader_charge_e": 1.39}, "over_the_lowest_form_eV": {"r²SCAN": 0.0}}], "lowest_form_over_the_lowest_state_of_Mo_here_eV": {"r²SCAN": 0.0, "PBEsol": 0.0, "RPBE": 0.0}}, {"defect": "Mo in place of Rh, with one Rh vacancy", "searched": {"PET-MAD": {"starts": 292, "forms": 267, "paths": 202}, "r²SCAN": {"forms": 17, "paths": 7, "further_tops_looked_at": 5}}, "forms": [{"form": "A", "Mo": {"height_A": -0.51, "neighbours_A": {"N": [2.04, 2.14, 2.21]}, "next_atom_beyond_those_A": 2.58, "Voronoi_volume_A3": 12.9, "from_the_nearest_Rh_site_A": 0.53, "Bader_charge_e": 1.43}, "emptiest_Rh_site_before_it_was_emptied": {"height_A": -0.86, "neighbours_A": {"N": [2.24, 2.27]}, "next_atom_beyond_those_A": 2.58, "Voronoi_volume_A3": 12.8}, "nearest_atom_to_that_site_now_A": 2.23, "Mo_to_that_A": 2.47, "over_the_lowest_form_eV": {"r²SCAN": 0.0}}, {"form": "B", "Mo": {"height_A": -0.79, "neighbours_A": {"N": [2.11, 2.17]}, "next_atom_beyond_those_A": 2.56, "Voronoi_volume_A3": 12.5, "from_the_nearest_Rh_site_A": 0.18, "Bader_charge_e": 1.36}, "emptiest_Rh_site_before_it_was_emptied": {"height_A": -0.86, "neighbours_A": {"N": [2.24, 2.27]}, "next_atom_beyond_those_A": 2.58, "Voronoi_volume_A3": 12.8}, "nearest_atom_to_that_site_now_A": 2.27, "Mo_to_that_A": 5.25, "over_the_lowest_form_eV": {"r²SCAN": 0.11}}, {"form": "C", "Mo": {"height_A": -0.61, "neighbours_A": {"N": [2.08, 2.19, 2.28]}, "next_atom_beyond_those_A": 2.55, "Voronoi_volume_A3": 12.7, "from_the_nearest_Rh_site_A": 0.39, "Bader_charge_e": 1.43}, "emptiest_Rh_site_before_it_was_emptied": {"height_A": -0.86, "neighbours_A": {"N": [2.24, 2.27]}, "next_atom_beyond_those_A": 2.58, "Voronoi_volume_A3": 12.8}, "nearest_atom_to_that_site_now_A": 2.23, "Mo_to_that_A": 2.57, "over_the_lowest_form_eV": {"r²SCAN": 0.36}}], "lowest_form_over_the_lowest_state_of_Mo_here_eV": {"r²SCAN": 0.42, "PBEsol": 0.69, "RPBE": 0.32}, "main_hops": [{"hop": 1, "between_forms": ["one that isn't listed", "one that isn't listed"], "atoms_that_move_A": [["Rh", 2.77]], "Rh_at_the_top": {"height_A": -0.69, "neighbours_A": {"N": [2.19, 2.22, 2.46], "Mo": [2.4], "Rh": [2.59, 2.63], "Ti": [2.64]}, "next_atom_beyond_those_A": 2.86, "Voronoi_volume_A3": 14.8, "Bader_charge_e": 0.29, "moment_muB": 0.34}, "top_over_the_lowest_form_eV": {"r²SCAN": 2.01}}, {"hop": 2, "between_forms": ["one that isn't listed", "one that isn't listed"], "atoms_that_move_A": [["Mo", 2.64], ["Rh", 2.27]], "Mo_at_the_top": {"height_A": -0.71, "neighbours_A": {"N": [2.0, 2.23], "Rh": [2.32, 2.42, 2.47, 2.54]}, "next_atom_beyond_those_A": 2.85, "Voronoi_volume_A3": 13.7, "Bader_charge_e": 1.43}, "top_over_the_lowest_form_eV": {"r²SCAN": 2.06}}, {"hop": 3, "between_forms": ["C", "B"], "atoms_that_move_A": [["Mo", 2.4], ["Rh", 2.26]], "Mo_at_the_top": {"height_A": -0.62, "neighbours_A": {"N": [1.99, 2.19], "Rh": [2.28, 2.41, 2.48, 2.58]}, "next_atom_beyond_those_A": 2.89, "Voronoi_volume_A3": 13.0, "Bader_charge_e": 1.44}, "top_over_its_two_ends_eV": {"r²SCAN": [1.71, 1.96]}, "top_over_the_lowest_form_eV": {"r²SCAN": 2.07}}], "lowest_route_along_[-101]": {"hops_in_a_repeat": 19, "repeat_A": {"[-101]": 5.37, "[1-21]": 9.31}, "highest_hop": 3, "migration_barrier_eV": {"r²SCAN": 2.07, "PBEsol": 2.65, "RPBE": 1.88}}, "lowest_route_along_[1-21]": {"hops_in_a_repeat": 19, "repeat_A": {"[-101]": 5.37, "[1-21]": 9.31}, "highest_hop": 3, "migration_barrier_eV": {"r²SCAN": 2.07, "PBEsol": 2.65, "RPBE": 1.88}}}, {"defect": "Mo as an interstitial, or on a site beside an interstitial Rh atom", "not_calculated": "The learned potential put this defect's forms, and any routes that it found, over 1 eV above another's."}], "result": {"in the perfect crystal": {"carried_in_r²SCAN_by": "Mo in place of Rh, with one Rh vacancy", "activation_energy_eV": {"r²SCAN": 3.93, "PBEsol": 4.23, "RPBE": 3.69}}, "along [-101]": {"carried_in_r²SCAN_by": "Mo in place of Rh, with one Rh vacancy", "activation_energy_eV": {"r²SCAN": 2.48, "PBEsol": 3.33, "RPBE": 2.19}}, "along [1-21]": {"carried_in_r²SCAN_by": "Mo in place of Rh, with one Rh vacancy", "activation_energy_eV": {"r²SCAN": 2.48, "PBEsol": 3.33, "RPBE": 2.19}}, "segregation_energy_eV_negative_if_bound": {"r²SCAN": -0.47, "PBEsol": -0.72, "RPBE": -0.47}, "easiest_top_over_the_lowest_state_in_the_perfect_crystal_eV": {"r²SCAN": 2.01, "PBEsol": 2.62, "RPBE": 1.73}, "easiest_direction_less_the_perfect_crystal_eV": {"r²SCAN": -1.45, "PBEsol": -0.9, "RPBE": -1.49}, "agreement": "The methods agree on the sign. In r²SCAN, PBEsol and RPBE the activation energy is lower along the interface. They span 0.59 eV, or 40% of the largest.", "with_the_segregation_energy_counted": {"about": "That difference plus the segregation energy is the change in the activation energy of the flux of Mo, while it's dilute and in equilibrium with the perfect crystal. A strongly bound one soon fills its sites, and then gains less.", "easiest_direction_less_the_perfect_crystal_eV": {"r²SCAN": -1.92, "PBEsol": -1.61, "RPBE": -1.96}, "agreement": "The methods agree on the sign. In r²SCAN, PBEsol and RPBE that flux has a lower activation energy along the interface. They span 0.35 eV, or 18% of the largest."}, "log10_rates": {"about": "The common logarithm of (kT/h) exp(−E/kT), per second, with that activation energy as E. The prefactor is assumed, and entropies and correlation are left out, so it may be off by a few powers of ten.", "at_100_C": {"easiest direction": {"r²SCAN": -20.6, "PBEsol": -32.1, "RPBE": -16.7, "spread": 15.4}, "perfect crystal": {"r²SCAN": -40.2, "PBEsol": -44.2, "RPBE": -36.9, "spread": 7.3}}, "at_400_C": {"easiest direction": {"r²SCAN": -5.4, "PBEsol": -11.8, "RPBE": -3.2, "spread": 8.6}, "perfect crystal": {"r²SCAN": -16.3, "PBEsol": -18.5, "RPBE": -14.5, "spread": 4.0}}}}, "structures": {"of": "Mo in place of Rh, with one Rh vacancy, at the interface, relaxed in r²SCAN", "cell_A": [[10.7495, 0.0, 0.0], [-5.3747, 9.3093, 0.0], [-5.3747, 3.1031, 21.6533]], "interface_at_z_A": 10.83, "symbols": "Ti Ti Ti Ti Ti Ti Ti Ti Ti Ti Ti Ti Ti N N N N N N N N N N N N N Rh Rh Rh Rh Rh Rh Rh Rh Rh Rh Rh Rh Rh Rh Rh Rh N N N N N N N N N N N N N Ti Ti Ti Ti Ti Ti Ti Ti Ti Ti Ti Ti Ti N N N N N N N N N N N N N Ti Ti Ti Ti Ti Ti Ti Ti Ti Ti Ti Ti Ti N N N N N N N N N N N N N Rh Rh Rh Rh Rh Rh Rh Rh Rh Rh Rh Rh Rh Rh Rh Rh Rh Rh Rh Rh Rh Rh Rh Rh Rh Rh Rh Rh Rh Rh Rh Rh Rh Rh Rh Rh Rh Rh Rh Rh Rh Rh Rh Rh Rh Rh Rh Rh Rh Rh Rh Rh Rh Rh Rh Rh Rh Rh Rh Rh Rh Rh Rh Rh Rh Rh Rh Rh Rh Rh Rh Rh Rh Rh Rh Rh Rh Rh Mo", "lowest_form_A": [[-1.63, 6.72, 17.83], [-3.73, 8.83, 17.93], [-4.52, 5.94, 17.79], [-5.84, 10.97, 17.79], [-6.61, 8.07, 17.83], [3.3, 5.22, 17.79], [-2.48, 3.81, 17.78], [-8.7, 10.27, 17.78], [1.26, 7.42, 17.79], [0.38, 4.55, 17.79], [5.37, 3.11, 17.78], [-0.82, 9.6, 17.79], [-2.95, 11.71, 17.83], [-3.28, 7.12, 18.84], [-5.44, 9.3, 18.84], [-6.2, 6.38, 18.72], [-7.46, 11.47, 18.85], [2.49, 8.59, 18.72], [1.65, 5.73, 18.67], [-4.15, 4.29, 18.85], [0.42, 10.74, 18.85], [-0.37, 7.92, 18.72], [-1.25, 5.03, 18.72], [3.7, 3.57, 18.72], [-2.47, 10.08, 18.84], [0.76, 2.89, 18.72], [-5.03, 3.46, 20.6], [-6.44, 5.83, 20.63], [-7.84, 8.12, 20.63], [-9.17, 10.39, 20.6], [-2.36, 3.34, 20.6], [-3.79, 5.76, 20.55], [-5.13, 8.16, 20.62], [-6.36, 10.42, 20.55], [0.4, 3.37, 20.63], [-1.06, 5.63, 20.63], [-2.45, 7.96, 20.62], [-3.61, 10.38, 20.62], [3.08, 3.44, 20.63], [1.65, 5.73, 20.65], [0.23, 7.99, 20.63], [-1.03, 10.32, 20.55], [-2.2, 2.09, 11.58], [-4.21, 4.33, 11.71], [0.36, 10.68, 11.68], [4.5, 6.44, 11.79], [3.64, 3.54, 11.81], [-2.53, 10.01, 11.7], [2.44, 8.68, 11.68], [1.63, 5.74, 11.83], [0.75, 2.85, 11.77], [-5.39, 9.28, 11.69], [-0.44, 7.88, 11.79], [-1.29, 5.04, 11.78], [-3.32, 7.17, 11.66], [-0.93, 3.33, 12.63], [-2.97, 5.51, 12.73], [6.95, 2.67, 12.75], [-4.99, 7.64, 12.73], [4.88, 4.75, 12.69], [4.08, 1.86, 12.74], [-6.98, 9.79, 12.68], [2.87, 6.96, 12.71], [1.99, 4.04, 12.7], [-4.17, 10.49, 12.71], [0.78, 9.03, 12.78], [-0.05, 6.21, 12.71], [-2.11, 8.34, 12.74], [-2.52, 3.81, 14.02], [-4.58, 5.97, 14.06], [5.33, 3.1, 14.04], [-6.64, 8.13, 14.04], [3.27, 5.26, 14.06], [2.44, 2.37, 14.06], [2.03, 10.27, 14.03], [1.21, 7.4, 14.07], [0.37, 4.52, 14.06], [-5.83, 10.97, 14.04], [-0.87, 9.55, 14.06], [-1.69, 6.68, 14.06], [-3.75, 8.82, 14.06], [-1.3, 5.0, 15.24], [-3.33, 7.17, 15.29], [-4.17, 4.29, 15.25], [-5.39, 9.3, 15.28], [-6.21, 6.44, 15.25], [3.71, 3.56, 15.25], [-7.49, 11.46, 15.23], [2.47, 8.63, 15.25], [1.63, 5.74, 15.25], [0.78, 2.85, 15.25], [0.4, 10.75, 15.26], [-0.44, 7.89, 15.27], [-2.52, 10.02, 15.29], [-2.92, 5.48, 16.47], [-4.97, 7.64, 16.49], [4.94, 4.77, 16.45], [-7.05, 9.8, 16.47], [2.88, 6.92, 16.43], [2.04, 4.06, 16.42], [-3.74, 2.63, 16.47], [0.81, 9.08, 16.46], [-0.02, 6.2, 16.43], [-0.86, 3.34, 16.45], [-1.26, 11.22, 16.47], [-2.1, 8.36, 16.5], [-4.16, 10.5, 16.49], [-3.71, 8.84, 1.16], [0.31, 1.86, 1.14], [-1.04, 4.21, 1.16], [-2.38, 6.53, 1.14], [-1.01, 8.84, 1.14], [3.0, 1.83, 1.14], [1.64, 4.16, 1.15], [0.33, 6.55, 1.14], [1.71, 8.84, 1.16], [5.7, 1.85, 1.16], [4.34, 4.14, 1.16], [3.04, 6.48, 1.14], [4.38, 8.83, 1.14], [8.39, 1.86, 1.16], [7.04, 4.18, 1.16], [5.7, 6.49, 1.14], [-2.35, 8.06, 3.34], [1.68, 1.08, 3.33], [0.34, 3.41, 3.33], [-1.0, 5.74, 3.34], [0.34, 8.06, 3.33], [4.37, 1.08, 3.34], [3.03, 3.4, 3.36], [1.69, 5.74, 3.34], [3.03, 8.05, 3.34], [7.06, 1.07, 3.35], [5.72, 3.41, 3.36], [4.37, 5.74, 3.34], [-5.03, 8.06, 3.33], [-1.0, 1.07, 3.34], [-2.34, 3.41, 3.34], [-3.68, 5.74, 3.34], [-0.99, 7.29, 5.54], [-2.33, 9.62, 5.55], [1.7, 2.62, 5.54], [0.36, 4.96, 5.53], [1.7, 7.29, 5.52], [0.36, 9.62, 5.55], [4.39, 2.63, 5.54], [3.06, 4.95, 5.53], [4.38, 7.29, 5.53], [3.04, 9.62, 5.54], [7.08, 2.63, 5.55], [5.74, 4.96, 5.54], [-3.68, 7.3, 5.54], [-5.02, 9.62, 5.54], [-0.98, 2.62, 5.52], [-2.33, 4.96, 5.54], [0.36, 6.51, 7.71], [-1.0, 8.85, 7.74], [3.09, 1.88, 7.74], [1.73, 4.18, 7.71], [3.05, 6.52, 7.71], [1.68, 8.87, 7.76], [5.78, 1.88, 7.79], [4.44, 4.22, 7.72], [5.75, 6.55, 7.74], [4.38, 8.86, 7.74], [8.44, 1.81, 7.74], [-3.61, 4.2, 7.74], [-2.31, 6.51, 7.74], [-3.68, 8.86, 7.73], [0.38, 1.83, 7.75], [-0.95, 4.13, 7.71], [1.71, 5.72, 9.86], [0.26, 8.04, 9.9], [-0.83, 10.47, 9.97], [3.17, 3.46, 9.88], [4.43, 5.84, 9.89], [2.98, 8.05, 9.83], [5.9, 3.48, 9.92], [-3.62, 5.74, 9.94], [-5.1, 8.26, 9.93], [-2.18, 3.21, 9.85], [-0.98, 5.62, 9.89], [-2.37, 8.03, 9.92], [-3.55, 10.4, 9.93], [0.47, 3.34, 9.86], [1.84, 10.3, 10.32]], "top_of_the_easiest_route_A": [[-1.63, 6.72, 17.83], [-3.73, 8.83, 17.93], [-4.52, 5.94, 17.79], [-5.84, 10.97, 17.79], [-6.61, 8.07, 17.83], [3.3, 5.22, 17.79], [-2.48, 3.81, 17.78], [-8.7, 10.27, 17.78], [1.26, 7.42, 17.79], [0.38, 4.55, 17.79], [5.37, 3.11, 17.78], [-0.82, 9.6, 17.79], [-2.95, 11.71, 17.83], [-3.28, 7.12, 18.84], [-5.44, 9.3, 18.84], [-6.2, 6.38, 18.72], [-7.46, 11.47, 18.85], [2.49, 8.59, 18.72], [1.65, 5.73, 18.67], [-4.15, 4.29, 18.85], [0.42, 10.74, 18.85], [-0.37, 7.92, 18.72], [-1.25, 5.03, 18.72], [3.7, 3.57, 18.72], [-2.47, 10.08, 18.84], [0.76, 2.89, 18.72], [-5.03, 3.46, 20.6], [-6.44, 5.83, 20.63], [-7.84, 8.12, 20.63], [-9.17, 10.39, 20.6], [-2.36, 3.34, 20.6], [-3.79, 5.76, 20.55], [-5.13, 8.16, 20.62], [-6.36, 10.42, 20.55], [0.4, 3.37, 20.63], [-1.06, 5.63, 20.63], [-2.45, 7.96, 20.62], [-3.61, 10.38, 20.62], [3.08, 3.44, 20.63], [1.65, 5.73, 20.65], [0.23, 7.99, 20.63], [-1.03, 10.32, 20.55], [-2.06, 2.17, 11.72], [-4.14, 4.38, 11.69], [0.37, 10.71, 11.66], [4.69, 6.46, 11.69], [3.69, 3.56, 11.8], [-2.51, 10.03, 11.73], [2.54, 8.58, 11.77], [1.66, 5.75, 11.84], [0.79, 2.88, 11.8], [-5.38, 9.32, 11.86], [-0.42, 7.9, 11.79], [-1.27, 5.08, 11.78], [-3.3, 7.23, 11.73], [-0.86, 3.4, 12.68], [-2.93, 5.49, 12.76], [7.0, 2.65, 12.59], [-4.96, 7.7, 12.93], [4.93, 4.74, 12.7], [4.12, 1.87, 12.73], [-7.02, 9.85, 12.7], [2.96, 6.93, 12.69], [2.05, 4.06, 12.72], [-4.14, 10.54, 12.76], [0.86, 9.06, 12.67], [-0.0, 6.24, 12.71], [-2.07, 8.37, 12.78], [-2.5, 3.83, 14.03], [-4.54, 5.98, 14.08], [5.38, 3.11, 14.02], [-6.62, 8.12, 14.09], [3.32, 5.27, 14.05], [2.47, 2.4, 14.08], [2.06, 10.29, 14.02], [1.25, 7.41, 14.06], [0.4, 4.55, 14.07], [-5.8, 11.0, 14.08], [-0.83, 9.56, 14.06], [-1.66, 6.71, 14.08], [-3.72, 8.85, 14.11], [-1.26, 5.04, 15.26], [-3.3, 7.18, 15.33], [-4.15, 4.31, 15.24], [-5.38, 9.32, 15.32], [-6.19, 6.43, 15.28], [3.72, 3.56, 15.26], [-7.47, 11.5, 15.23], [2.51, 8.62, 15.25], [1.66, 5.74, 15.24], [0.8, 2.88, 15.27], [0.42, 10.76, 15.23], [-0.4, 7.91, 15.26], [-2.51, 10.03, 15.3], [-2.9, 5.49, 16.48], [-4.96, 7.65, 16.51], [4.96, 4.77, 16.46], [-7.05, 9.81, 16.47], [2.89, 6.93, 16.43], [2.06, 4.07, 16.43], [-3.73, 2.63, 16.46], [0.82, 9.09, 16.45], [-0.0, 6.22, 16.43], [-0.85, 3.35, 16.45], [-1.24, 11.23, 16.47], [-2.07, 8.37, 16.51], [-4.14, 10.51, 16.51], [-3.73, 8.82, 1.15], [0.28, 1.85, 1.13], [-1.06, 4.2, 1.15], [-2.4, 6.52, 1.13], [-1.03, 8.83, 1.13], [2.97, 1.82, 1.13], [1.61, 4.15, 1.13], [0.3, 6.54, 1.13], [1.68, 8.83, 1.15], [5.68, 1.84, 1.16], [4.32, 4.13, 1.15], [3.02, 6.47, 1.13], [4.36, 8.82, 1.13], [8.36, 1.85, 1.15], [7.01, 4.17, 1.16], [5.68, 6.48, 1.14], [-2.4, 8.04, 3.32], [1.64, 1.06, 3.32], [0.31, 3.39, 3.32], [-1.04, 5.72, 3.33], [0.28, 8.04, 3.32], [4.31, 1.06, 3.32], [2.98, 3.38, 3.34], [1.64, 5.71, 3.32], [2.98, 8.03, 3.31], [7.01, 1.06, 3.33], [5.68, 3.39, 3.34], [4.33, 5.71, 3.31], [-5.08, 8.04, 3.32], [-1.04, 1.05, 3.32], [-2.37, 3.39, 3.33], [-3.72, 5.72, 3.33], [-1.06, 7.27, 5.52], [-2.4, 9.58, 5.53], [1.64, 2.59, 5.52], [0.29, 4.92, 5.51], [1.62, 7.27, 5.5], [0.28, 9.6, 5.51], [4.33, 2.6, 5.52], [2.98, 4.92, 5.5], [4.32, 7.25, 5.48], [2.97, 9.6, 5.49], [7.03, 2.61, 5.52], [5.68, 4.92, 5.5], [-3.75, 7.26, 5.54], [-5.08, 9.57, 5.54], [-1.03, 2.59, 5.52], [-2.38, 4.93, 5.53], [0.25, 6.46, 7.7], [-1.09, 8.81, 7.72], [3.01, 1.84, 7.71], [1.64, 4.13, 7.7], [2.92, 6.48, 7.64], [1.58, 8.81, 7.68], [5.67, 1.87, 7.72], [4.36, 4.17, 7.69], [5.66, 6.45, 7.72], [4.25, 8.76, 7.64], [8.37, 1.77, 7.71], [-3.67, 4.16, 7.72], [-2.42, 6.45, 7.74], [-3.77, 8.79, 7.74], [0.3, 1.76, 7.76], [-1.02, 4.09, 7.72], [1.57, 5.71, 9.87], [0.23, 8.0, 9.89], [-0.92, 10.45, 9.93], [3.13, 3.41, 9.89], [4.15, 5.75, 9.76], [2.86, 8.09, 9.85], [1.6, 10.4, 9.85], [5.91, 3.71, 9.92], [-5.45, 8.91, 9.92], [-2.17, 3.09, 9.9], [-1.1, 5.56, 9.86], [-2.34, 8.01, 9.86], [-3.48, 10.42, 9.96], [0.42, 3.3, 9.88], [-4.51, 6.86, 10.2]]}, "run_times": ["search for forms and paths on the learned potential PET-MAD, 14 runs (107 to 187 atoms): 2 to 2,682 s each on 8 vCPUs (AMD EPYC, Intel Xeon).", "search for forms and paths on the learned potential PET-MAD, 2 runs (186 to 188 atoms): 4,339 to 13,743 s each on 16 vCPUs (AMD EPYC).", "force constants on the learned potential PET-MAD, from which DFT's optimiser starts, 8 runs (186 to 187 atoms): 70 to 487 s each on 8 vCPUs (AMD EPYC, Intel Xeon).", "r²SCAN relaxations of forms, paths and saddles in the DFT code, 10 runs (186 to 187 atoms): 12 to 149 s each on one H100.", "r²SCAN single point, with a search for lower electronic states, in the DFT code, 13 runs (107 to 187 atoms): 37 to 109 s each on one H100.", "PBEsol stresses of the perfect crystal, for its lattice, in the DFT code (1 atoms): 6 s on 16 vCPUs (AMD EPYC).", "PBEsol single point, with a search for lower electronic states, in the DFT code, 8 runs (107 to 187 atoms): 22 to 51 s each on one H100.", "RPBE stresses of the perfect crystal, for its lattice, in the DFT code (1 atoms): 5 s on 16 vCPUs (AMD EPYC).", "RPBE single point, with a search for lower electronic states, in the DFT code, 8 runs (107 to 187 atoms): 24 to 43 s each on one H100.", "r²SCAN single point, with a search for lower electronic states, in the DFT code (187 atoms): 118 s on one H200.", "PBEsol single point, with a search for lower electronic states, in the DFT code, 2 runs (108 to 187 atoms): 21 to 64 s each on one H200.", "RPBE single point, with a search for lower electronic states, in the DFT code, 2 runs (108 to 187 atoms): 22 to 79 s each on one H200.", "r²SCAN relaxations of forms, paths and saddles in the DFT code, 6 runs (107 to 108 atoms): 284 to 749 s each on 8 vCPUs (AMD EPYC 9755)."]}